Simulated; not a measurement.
{"formula": "Sr3TcH7", "space_group": "P6_3/mmc", "property": "effective masses", "method": {"name": "r²SCAN without spin–orbit coupling or phonons, as the bare bands' conductivity masses, averaged over each edge's carriers at 300 K", "program": "The DFT code and BoltzTraP2 26.3.1"}, "notes": ["A carrier's mass is the harmonic mean over directions.", "The distance to the next band is the least at one k-point, among the states within 0.1 eV of the edge.", "Spin–orbit coupling splits a degenerate valence top, and can make the holes' density-of-states mass lighter.", "The remaining notes are on the crystal's structure and ground state.", "The gap in r²SCAN is typically 20 to 30% too narrow, by our tests."], "caution": "Some of these results are doubtful; see the notes after them.", "values": {"electron_mass_mₑ": 0.95, "electron_masses_by_direction_mₑ": {"in the ab plane": 1.1, "along c": 0.78}, "electron_density_of_states_mass_mₑ": 2.0, "effective_density_of_conduction_states_at_300_K_per_cm3": 7.1e+19, "conduction_bottom_at": "M", "distance_to_the_next_conduction_band_eV": 0.41, "hole_mass_mₑ": 4.3, "hole_masses_by_direction_mₑ": {"in the ab plane": 3.7, "along c": 6.8}, "hole_density_of_states_mass_mₑ": 7.4, "effective_density_of_valence_states_at_300_K_per_cm3": 5.1e+20, "valence_top_at": "Γ", "distance_to_the_next_valence_band_eV": 0.0}, "structure": {"cell": {"a": 5.473, "c": 12.898}, "sites": [["Sr", "2b", 0, 0, 0.25], ["Sr", "4f", "1/3", "2/3", 0.0622], ["Tc", "2a", 0, 0, 0], ["H", "2c", "1/3", "2/3", 0.25], ["H", "12k", 0.1523, 0.3046, 0.5839]], "relaxed_in": "r²SCAN", "starting_structure": "a guess, made by putting other elements into a known structure and scaling its cell"}, "ground_state": {"method": "r²SCAN", "program": "dft", "energy_above_hull_meV_per_atom": 3, "magnetic_order": "none"}, "notes_on_the_results": {"notes": ["Two bands meet at the valence top, to within 5 meV.", "The gap of these bands, 1.15 eV, is well under HSE06's with spin–orbit coupling, 1.93, so their edges may be other states than the real ones, or have other shapes."], "on_the_method": {"known_error": "We have no test on bands as narrow as its holes', whose masses depend strongly on the functional, and whose real carriers often hop as small polarons."}}, "run_times": {"this_property": ["r²SCAN single point with band energies, 6 runs (22 atoms, 50 k-points): from 5 s (bands at 35 k-points) to 32 s (bands at 320 k-points) on 16 vCPUs, summing to 87 s.", "BoltzTraP2, band interpolation and Boltzmann transport (22 atoms, 8 bands, 384 irreducible k-points): 30 s on 4 vCPUs (AMD EPYC).", "Together these used 25 vCPU-minutes."]}}